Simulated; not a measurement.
{"material": "P4₂/mnm TiO₂(110) on P4/nbm BaAl₂Te₄(100)", "family": "junctions of semiconductors and insulators", "design": {"substrate": "BaAl2Te4", "film": "TiO2", "fit": 1}, "method": "One abrupt interface between two stoichiometric slabs in vacuum, at 0 K, with the film strained to the substrate. Indices are on the axes of each space group's standard setting. Each crystal was relaxed beforehand in r²SCAN+rVV10 in VASP. The learned potential PET-MAD ranked its faces and endings, and with D3 chose the arrangement, and but for magnetic metals and some other magnets set the film's thinning and inner displacements and each slab's far face, which DFT holds as they are. r²SCAN+rVV10 in our DFT code (PAW, 480 eV, dipole correction) relaxed up to 6 Å on each side of the interface, and the same atoms of each slab alone, for up to three pairs of endings. The values are those of the pair with the highest work of separation less the cost of its two cuts, which is the potential's less what the bare slabs gain in DFT. Band edges are those of the unstrained bulk crystals in HSE06, plus any spin–orbit shift from r²SCAN in VASP, lined up by the atoms' potentials in each slab's middle, and followed to the interface along any field there.", "check_against_measurements": {"summary": "The valence offsets were compared with published measurements on 103 pairs, whatever face was measured, and the conduction offsets on 40, many of them derived from measured gaps. They were 0.91 and 0.93 eV off (root mean square). Half of the valence offsets were within 0.38 eV, but 19 missed by over 1 eV, and the worst by 3.9 eV. Sorted afterwards, those with a face that is said to be made neutral by a partly filled plane, or with a warning of a field, did no better than predicting no change, and those with a gap of over 6 eV were about 1.2 eV off. The work and the dipole are unchecked. About a fifth of the library was added after this comparison: most of its magnets, ordered alloys and semimetals, every crystal of over 24 atoms, and those with Pr, Nd or a noble gas.", "properties": {"valence offset": {"bar": "missed, with a mean error in a change of 0.92 eV, against a bar of 0.35 and 1.76 for predicting no change", "least_change_taken_as_resolved": "0.95 eV"}, "conduction offset": {"bar": "missed, with a mean error in a change of 0.70 eV, against a bar of 0.35 and 1.42 for predicting no change", "least_change_taken_as_resolved": "0.95 eV"}}}, "warnings": ["Nothing tests how far the two crystals would react in time, or whether this interface could be grown. Other faces, endings or oxygen contents can give very different values."], "substrate": {"formula": "BaAl2Te4", "space_group": "P4/nbm", "lattice_lengths_A": [8.543, 8.543, 6.718], "face": "(100)", "cells_in_the_ending": 1, "outer_planes_before_relaxing": "Te₂, BaAl₂ at 1.4 Å, Te₂ at 2.9 Å", "on_the_relaxed_bare_face": "each element's outermost atom lies at a depth of 0.0 Å for Te, 1.4 Å for Al and 1.6 Å for Ba", "hse06_gap_eV": 2.01, "r2scan_rvv10_gap_without_spin_orbit_coupling_eV": 1.94, "spin_orbit_coupling_included": true, "bare_ionisation_energy_eV": 5.72, "bare_electron_affinity_eV": 3.7}, "film": {"formula": "TiO2", "space_group": "P4_2/mnm", "lattice_lengths_A": [4.587, 4.587, 2.957], "face": "(110)", "cells_in_the_ending": 1, "outer_planes_before_relaxing": "O, Ti₂O₂ at 1.3 Å, O at 2.5 Å", "on_the_relaxed_bare_face": "each element's outermost atom lies at a depth of 0.0 Å for O and 1.1 Å for Ti", "note": "The lattice lengths are the unstrained crystal's, and the bare levels the strained film's.", "hse06_gap_eV": 3.37, "r2scan_rvv10_gap_without_spin_orbit_coupling_eV": 2.21, "spin_orbit_coupling_included": false, "bare_ionisation_energy_eV": 8.07, "bare_electron_affinity_eV": 4.7}, "fit": "3 cells of TiO₂(110) on 1 of BaAl₂Te₄(100), with [1-10] along [001], in 57.4 Å² and 143 atoms; the film is strained by +3.5% and −3.7% in the plane and +0.7% along its normal", "values": {"valence_offset_eV": -2.59, "conduction_offset_eV": -1.23, "work_of_separation_J_per_m2": 0.25, "shortest_distance_across_A": 2.88, "interface_dipole_eV": -0.24, "alignment": "staggered (type II), with the lower conduction edge in TiO₂ and the higher valence edge in BaAl₂Te₄"}, "standard_errors": {}, "definitions": {"valence_offset_eV": "The film's valence edge less the substrate's.", "conduction_offset_eV": "The film's conduction edge less the substrate's.", "work_of_separation_J_per_m2": "The energy to part the interface into two relaxed slabs, with the film still strained.", "shortest_distance_across_A": "The shortest distance between an atom of the substrate and one of the film.", "interface_dipole_eV": "How far joining raises the film's levels against the substrate's, from where a common vacuum level puts them."}, "search": ["the learned potential PET-MAD, with D3's dispersion, relaxed 32 placings, and has a work of separation of 0.38 J/m² for this one", "BaAl₂Te₄ ends, before relaxing and in one cell of its face, in Te₂, BaAl₂ at 1.4 Å, Te₂ at 2.9 Å", "TiO₂ ends, before relaxing and in one cell of its face, in O, Ti₂O₂ at 1.3 Å, O at 2.5 Å"], "other_endings": [], "bonding": "shortest distance across 2.88 Å (O–Te, the film's atom first); contacts within 1.17 times their covalent radii and 0.7 Å of both atoms' shortest: O–Ba 1.7 per nm² at 2.94 Å", "structure": {"cell_A": [[6.718, 0.0, 0.0], [0.0, 8.543, 0.0], [0.0, 0.0, 53.76]], "symbols": "Te Te Ba Al Al Te Te Te Te Ba Al Al Te Te Te Te Ba Al Al Te Te Te Te Ba Al Al Te Te Te Te Ba Al Al Te Te O Ti Ti O O O O Ti Ti O O O O Ti Ti O O O O Ti Ti O O O O Ti Ti O O O O Ti Ti O O O O Ti Ti O O O O Ti Ti O O O O Ti Ti O O O O Ti Ti O O O O Ti Ti O O O O Ti Ti O O O O Ti Ti O O O O Ti Ti O O O O Ti Ti O O O O Ti Ti O O O O Ti Ti O O O O Ti Ti O O O", "substrate_atoms": 35, "positions_from_the_learned_potential_A": [[5.04, 5.76, 6.54], [1.68, 2.79, 6.54], [6.72, 8.54, 8.15], [6.72, 4.27, 7.9], [3.36, 4.28, 7.93], [1.68, 5.7, 9.39], [5.04, 2.84, 9.39], [5.03, 7.1, 10.85], [1.69, 1.44, 10.86], [0.0, 4.27, 12.28], [0.0, 0.0, 12.28], [3.36, 0.0, 12.28], [1.69, 7.11, 13.71], [5.03, 1.44, 13.71], [5.03, 5.71, 15.11], [1.69, 2.84, 15.11], [0.0, 0.0, 16.55], [0.0, 4.27, 16.55], [3.36, 4.27, 16.55], [1.69, 5.71, 17.98], [5.03, 2.84, 17.98], [5.03, 7.11, 19.38], [1.69, 1.44, 19.38], [0.0, 4.27, 20.82], [0.0, 0.0, 20.82], [3.36, 0.0, 20.82], [1.69, 7.13, 22.25], [5.03, 1.41, 22.26], [5.17, 5.8, 23.6], [1.55, 2.72, 23.61], [0.02, 0.01, 25.54], [0.0, 4.27, 25.13], [3.37, 4.25, 24.7], [1.91, 5.73, 26.2], [4.83, 2.83, 26.28], [3.45, 3.09, 47.22], [0.08, 3.09, 45.75], [3.42, 4.51, 46.11], [5.55, 4.51, 46.07], [1.35, 4.51, 46.08], [3.45, 3.1, 44.65], [0.11, 3.09, 43.93], [3.57, 3.1, 42.77], [0.29, 4.52, 42.58], [2.13, 4.52, 42.66], [4.8, 4.52, 42.67], [0.1, 3.09, 41.38], [3.46, 3.09, 40.67], [0.1, 3.09, 39.39], [3.46, 4.52, 39.39], [5.51, 4.51, 39.39], [1.41, 4.52, 39.39], [3.46, 3.09, 38.11], [0.1, 3.09, 37.4], [3.46, 3.09, 36.13], [0.1, 4.52, 36.13], [2.15, 4.51, 36.13], [4.77, 4.52, 36.12], [0.1, 3.09, 34.85], [3.46, 3.09, 34.14], [6.7, 3.1, 32.81], [3.27, 4.52, 32.92], [5.48, 4.52, 32.84], [1.43, 4.51, 32.86], [3.45, 3.08, 31.57], [0.13, 3.08, 30.88], [3.58, 3.09, 29.73], [0.12, 4.52, 29.51], [2.21, 4.5, 29.47], [4.75, 4.53, 29.5], [0.19, 3.1, 28.35], [3.45, 5.94, 47.22], [0.08, 5.94, 45.75], [3.42, 7.36, 46.11], [5.55, 7.36, 46.07], [1.35, 7.36, 46.08], [3.45, 5.94, 44.65], [0.11, 5.94, 43.93], [3.57, 5.95, 42.77], [0.29, 7.37, 42.58], [2.13, 7.36, 42.66], [4.8, 7.37, 42.67], [0.1, 5.94, 41.38], [3.46, 5.94, 40.67], [0.1, 5.94, 39.39], [3.46, 7.37, 39.39], [5.51, 7.36, 39.39], [1.41, 7.37, 39.39], [3.46, 5.94, 38.11], [0.1, 5.94, 37.4], [3.46, 5.94, 36.13], [0.1, 7.37, 36.13], [2.15, 7.36, 36.13], [4.77, 7.37, 36.12], [0.1, 5.94, 34.85], [3.46, 5.94, 34.14], [6.7, 5.95, 32.81], [3.26, 7.37, 32.95], [5.48, 7.37, 32.84], [1.42, 7.37, 32.88], [3.42, 5.95, 31.58], [0.14, 5.96, 30.89], [3.38, 5.94, 29.75], [0.03, 7.36, 29.47], [2.2, 7.37, 29.44], [4.72, 7.37, 29.44], [0.01, 5.94, 28.35], [3.45, 0.24, 47.22], [0.08, 0.24, 45.75], [3.42, 1.66, 46.11], [5.55, 1.66, 46.07], [1.35, 1.66, 46.08], [3.45, 0.25, 44.65], [0.11, 0.24, 43.93], [3.57, 0.25, 42.77], [0.29, 1.67, 42.58], [2.13, 1.67, 42.66], [4.8, 1.67, 42.67], [0.1, 0.25, 41.38], [3.46, 0.25, 40.67], [0.1, 0.25, 39.39], [3.46, 1.67, 39.39], [5.51, 1.67, 39.39], [1.41, 1.68, 39.39], [3.46, 0.25, 38.11], [0.1, 0.25, 37.4], [3.46, 0.25, 36.13], [0.1, 1.67, 36.13], [2.15, 1.67, 36.13], [4.77, 1.68, 36.12], [0.1, 0.25, 34.85], [3.46, 0.25, 34.14], [6.7, 0.26, 32.79], [3.27, 1.68, 32.94], [5.48, 1.67, 32.85], [1.42, 1.67, 32.87], [3.44, 0.24, 31.59], [0.13, 0.25, 30.87], [3.49, 0.24, 29.79], [0.25, 1.67, 29.46], [2.25, 1.66, 29.4], [4.77, 1.65, 29.5], [0.11, 0.24, 28.25]], "relaxed_positions_A": [[5.04, 5.76, 6.54], [1.68, 2.79, 6.54], [6.72, 8.54, 8.15], [6.72, 4.27, 7.9], [3.36, 4.28, 7.93], [1.68, 5.7, 9.39], [5.04, 2.84, 9.39], [5.03, 7.1, 10.85], [1.69, 1.44, 10.86], [0.0, 4.27, 12.28], [0.0, 0.0, 12.28], [3.36, 0.0, 12.28], [1.69, 7.11, 13.71], [5.03, 1.44, 13.71], [5.03, 5.71, 15.11], [1.69, 2.84, 15.11], [0.0, 0.0, 16.55], [0.0, 4.27, 16.55], [3.36, 4.27, 16.55], [1.69, 5.71, 17.98], [5.03, 2.84, 17.98], [5.03, 7.11, 19.38], [1.69, 1.44, 19.38], [0.0, 4.27, 20.82], [0.0, 0.0, 20.82], [3.36, 0.0, 20.82], [1.69, 7.14, 22.27], [5.03, 1.41, 22.28], [5.17, 5.79, 23.61], [1.55, 2.76, 23.64], [-0.02, 0.04, 25.33], [0.01, 4.3, 25.16], [3.36, 4.28, 24.74], [1.93, 5.81, 26.23], [4.8, 2.85, 26.34], [3.46, 3.08, 47.24], [0.08, 3.08, 45.77], [3.43, 4.5, 46.13], [5.56, 4.5, 46.09], [1.35, 4.5, 46.1], [3.45, 3.09, 44.67], [0.11, 3.08, 43.95], [3.58, 3.09, 42.8], [0.3, 4.51, 42.6], [2.13, 4.51, 42.68], [4.8, 4.51, 42.69], [0.1, 3.08, 41.4], [3.46, 3.08, 40.69], [0.1, 3.08, 39.41], [3.46, 4.51, 39.41], [5.51, 4.5, 39.41], [1.42, 4.51, 39.41], [3.46, 3.08, 38.13], [0.1, 3.08, 37.42], [3.46, 3.08, 36.15], [0.11, 4.51, 36.15], [2.15, 4.5, 36.15], [4.77, 4.51, 36.14], [0.1, 3.08, 34.87], [3.46, 3.08, 34.16], [6.71, 3.08, 32.8], [3.29, 4.5, 32.91], [5.49, 4.51, 32.87], [1.43, 4.51, 32.88], [3.47, 3.08, 31.58], [0.11, 3.06, 30.91], [3.59, 3.08, 29.71], [0.12, 4.5, 29.52], [2.2, 4.48, 29.51], [4.74, 4.54, 29.52], [0.19, 3.09, 28.37], [3.46, 5.93, 47.24], [0.08, 5.93, 45.77], [3.43, 7.35, 46.13], [5.56, 7.35, 46.09], [1.35, 7.35, 46.1], [3.45, 5.93, 44.67], [0.11, 5.93, 43.95], [3.58, 5.94, 42.8], [0.3, 7.36, 42.6], [2.13, 7.35, 42.68], [4.8, 7.36, 42.69], [0.1, 5.93, 41.4], [3.46, 5.93, 40.69], [0.1, 5.93, 39.41], [3.46, 7.36, 39.41], [5.51, 7.35, 39.41], [1.42, 7.36, 39.41], [3.46, 5.93, 38.13], [0.1, 5.93, 37.42], [3.46, 5.93, 36.15], [0.11, 7.36, 36.15], [2.15, 7.35, 36.15], [4.77, 7.36, 36.14], [0.1, 5.93, 34.87], [3.46, 5.93, 34.16], [6.72, 5.94, 32.81], [3.28, 7.35, 32.96], [5.49, 7.36, 32.87], [1.43, 7.36, 32.9], [3.44, 5.94, 31.58], [0.12, 5.95, 30.91], [3.37, 5.93, 29.73], [0.01, 7.36, 29.47], [2.18, 7.37, 29.47], [4.71, 7.36, 29.43], [0.01, 5.93, 28.38], [3.46, 0.23, 47.24], [0.08, 0.23, 45.77], [3.43, 1.65, 46.13], [5.56, 1.65, 46.09], [1.35, 1.65, 46.1], [3.45, 0.24, 44.67], [0.11, 0.23, 43.95], [3.58, 0.24, 42.8], [0.3, 1.66, 42.6], [2.13, 1.66, 42.68], [4.8, 1.66, 42.69], [0.1, 0.24, 41.4], [3.46, 0.24, 40.69], [0.1, 0.24, 39.41], [3.46, 1.66, 39.41], [5.51, 1.66, 39.41], [1.42, 1.67, 39.41], [3.46, 0.24, 38.13], [0.1, 0.24, 37.42], [3.46, 0.24, 36.15], [0.11, 1.66, 36.15], [2.15, 1.66, 36.15], [4.77, 1.67, 36.14], [0.1, 0.24, 34.87], [3.46, 0.24, 34.16], [6.72, 0.24, 32.78], [3.29, 1.67, 32.94], [5.49, 1.66, 32.88], [1.43, 1.66, 32.89], [3.45, 0.23, 31.61], [0.11, 0.24, 30.89], [3.48, 0.23, 29.79], [0.25, 1.65, 29.46], [2.24, 1.65, 29.41], [4.77, 1.63, 29.52], [0.11, 0.23, 28.27]], "largest_force_eV_per_A": 0.03}, "notes_on_the_results": {"warnings": ["In the slab of TiO₂, the elements' potentials have shifted from the bulk's by amounts that differ by 0.32 eV, and their mean places its edges."]}, "run_times": ["structure search with the learned potential PET-MAD and D3 (143 atoms): 288 s on 16 vCPUs (Intel Xeon).", "r²SCAN+rVV10 potentials and edges of a bulk crystal in our DFT code, 2 runs (6 to 14 atoms): 4 to 7 s each on 16 vCPUs (AMD EPYC).", "HSE06 band edges of a bulk crystal in our DFT code, 2 runs (6 to 14 atoms): 6 to 13 s each on 16 vCPUs (AMD EPYC, Intel Xeon).", "r²SCAN+rVV10 relaxation of a slab in our DFT code, 3 runs (35 to 143 atoms): 49 to 425 s each on 16 vCPUs (AMD EPYC).", "r²SCAN+rVV10 single point of a slab in our DFT code, 3 runs (35 to 143 atoms): 32 to 179 s each on 16 vCPUs (AMD EPYC, Intel Xeon)."]}